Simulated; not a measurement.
{"property": "nucleation of a metal on a surface: a small cluster, flat against heaped", "metal": "Ta", "atoms": 6, "substrate": "Ru(0001)", "series": ["Ta clusters on Ru(0001), by the number of atoms", "Clusters of 6 atoms on Ru(0001), by the metal", "Clusters of 6 Ta atoms, by the substrate"], "slab": "The slab was cut from the bulk crystal, and its lowest 32 atoms are held. Its cell has 64 atoms.", "method": "Plane-wave PAW DFT, with a dipole correction, a 3×3 k-mesh and 0.15 eV of Gaussian smearing, from which the energies are extrapolated to none. r²SCAN+rVV10 (cutoff 450 eV) chose the structures. RPBE (420 eV) and PBEsol (420 eV) relaxed those again wherever they give a value, with no wider search. Each of these has its own lattice constant, with r²SCAN+rVV10's c/a. In the DFT code each final energy had a search for lower electronic states with collinear spins, which doesn't try every magnetic order. There is no spin–orbit, zero-point or thermal term, and no vibrations were calculated. The free atom is in each method's lowest state, which needn't be the real atom's.", "search": "The learned potentials PET-MAD-S v1.6.0 and PET-OMat-S v1.0.0 (with D3) relaxed 200 random, grown and altered starts, and any that split or came within 4.3 Å of its periodic image was dropped. r²SCAN+rVV10 at 450 eV on a 2×2 k-mesh shifted off Γ began to relax 12 of their low structures, and went on with 7, of which 3 had the full settings. A potential also chose some of the relaxations' steps, but every structure here ends on DFT's own forces (at most 0.06 eV/Å, or 0.08 in the other relaxed methods).", "definitions": "A cluster is heaped if an atom sits on top of others, or stands over 1.2 Å above one and clearly further from the slab, so an upright one counts. Any other is called flat, and can be tilted, puckered or even three-dimensional. Either may be a saddle. One under which a bond of the slab has parted counts apart, as reacted. Reactions, alloying and defects weren't searched for. But for their difference, the energies are of the lower of flat and heaped, and a positive binding is a gain.", "known_errors": "This method missed our own marks against measurements. In r²SCAN+rVV10, dimers' binding on metals had a median error of 47% (0.09 eV; always guessing the measured median gives 34%), too strong in 6 of 14, with the right sign in 10 of 11 changes over 0.1 eV. Lone atoms' binding, nearly all on metals, had a median error of 26% (0.53 eV; always guessing the measured median gives 15%), too strong in 21 of 26, with the right sign in 48 of 62 changes over 0.1 eV. Whether the flat cluster of six is the lower gave the observed wetting in 50 of 59 pairs, and wrongly said 'wets' in 9 and 'does not wet' in 0, while guessing that metals alone are wetted gets 50. No nitride, silica or passivated face was among these. A search of twice the effort from another seed, on 25 random pairs of this sort, ended over 0.1 eV lower for 8 of 129 structures and as much higher for 1 (by at most 1.2 eV, or 11% of that one's binding against free atoms). It found 6 forms that the first hadn't, and missed 3. With a denser mesh (and a metal one layer thicker) or a wider sheet, the binding per atom of 12 clusters of four against free atoms moved by at most 0.09 eV (2%). Heaped less flat moved by at most 0.11 eV (10% of its mean size), but for one case whose new search missed the lowest heap, by 2.0 eV.", "doubts": ["Some of these results are doubtful; see the notes after them."], "energies_eV": {"heaped less flat, for the whole cluster (positive if flat is lower)": {"r²SCAN+rVV10": 1.57, "RPBE": 1.22, "PBEsol": 1.45}, "binding per atom, against lone adatoms": {"r²SCAN+rVV10": -0.12, "RPBE": -0.13, "PBEsol": -0.09}, "binding of the last atom, against a lone adatom": {"r²SCAN+rVV10": -0.15, "RPBE": -0.19, "PBEsol": -0.11}, "energy per atom over the bulk metal": {"r²SCAN+rVV10": 0.37, "RPBE": 0.39, "PBEsol": 0.4}, "binding per atom, against free atoms": {"r²SCAN+rVV10": 7.93, "RPBE": 7.09, "PBEsol": 8.53}, "binding against two clusters, of 4 and 2 atoms": {"r²SCAN+rVV10": -0.03, "RPBE": -0.1, "PBEsol": 0.05}, "binding against two clusters, of 3 and 3 atoms": {"r²SCAN+rVV10": -0.19, "RPBE": -0.29, "PBEsol": -0.09}}, "agreement_on_the_sign": {"heaped less flat, for the whole cluster (positive if flat is lower)": "all 3 methods agree", "binding per atom, against lone adatoms": "all 3 methods agree"}, "structures_in_r²SCAN+rVV10": {"surface_cell_ang": [[10.79, 0.0], [5.39, 9.34]], "flat": {"shape": "planar", "raised_atoms": 0, "distances_between_neighbours_ang": [2.76, 2.77, 2.85, 2.91, 2.92, 3.05, 3.06, 3.11, 3.12], "each_atom's_nearest_in_the_slab_ang": ["Ru 2.38, Ru 2.46, Ru 2.51", "Ru 2.51, Ru 2.80, Ru 2.80", "Ru 2.39, Ru 2.44", "Ru 2.43, Ru 2.51, Ru 2.54", "Ru 2.37, Ru 2.43, Ru 2.49", "Ru 2.36, Ru 2.49, Ru 2.64"], "heights_over_the_clean_slab's_highest_atom_but_H_ang": [1.92, 2.32, 2.04, 1.99, 1.96, 2.0], "largest_move_of_a_slab_atom_but_H_ang": 0.24, "bader_charge_e": 3.7, "atoms'_Hirshfeld_moments_muB": [0.0, 0.2, 0.0, 0.0, 0.1, 0.0], "moment_of_the_cell_muB": 0.4, "work_function_eV": 3.39, "binding_within_the_cluster_lifted_off_and_frozen_eV": 17.61, "binding_of_that_frozen_cluster_to_the_slab_eV": 29.98, "distance_to_its_periodic_image_ang": 5.1, "atoms_from_its_middle_ang": ["Ta 2.98 0.75 -0.12", "Ta 0.00 0.19 0.28", "Ta -1.16 -2.31 0.00", "Ta 1.87 -1.94 -0.05", "Ta -0.94 2.92 -0.08", "Ta -2.75 0.38 -0.03"], "nearest_slab_atoms_ang": ["Ru -3.83 -0.36 -2.00", "Ru 0.38 2.00 -1.82", "Ru 3.00 2.15 -2.04", "Ru -2.47 -2.69 -1.96", "Ru 3.06 -2.71 -2.02", "Ru -1.05 4.43 -1.99", "Ru 0.32 -2.71 -1.90", "Ru 4.36 -0.35 -1.84", "Ru -2.45 2.06 -1.86", "Ru -1.06 -0.34 -1.93", "Ru 1.62 -0.31 -1.94", "Ru -1.04 -5.01 -2.03"]}, "heaped": {"shape": "three-dimensional", "raised_atoms": 1, "distances_between_neighbours_ang": [2.64, 2.69, 2.69, 2.73, 2.87, 2.92, 2.92, 2.98, 3.02], "each_atom's_nearest_in_the_slab_ang": ["Ru 2.49, Ru 2.52, Ru 2.58", "Ru 3.96", "Ru 2.48, Ru 2.52, Ru 2.56", "Ru 2.48, Ru 2.54, Ru 2.59", "Ru 2.50, Ru 2.54, Ru 2.54", "Ru 2.35, Ru 2.37, Ru 2.55"], "heights_over_the_clean_slab's_highest_atom_but_H_ang": [2.08, 3.78, 2.02, 2.09, 2.06, 1.88], "largest_move_of_a_slab_atom_but_H_ang": 0.26, "bader_charge_e": 3.33, "atoms'_Hirshfeld_moments_muB": [0.0, 0.6, 0.0, 0.0, 0.1, 0.1], "moment_of_the_cell_muB": 1.2, "work_function_eV": 3.41, "binding_within_the_cluster_lifted_off_and_frozen_eV": 20.33, "binding_of_that_frozen_cluster_to_the_slab_eV": 25.69, "distance_to_its_periodic_image_ang": 4.9, "atoms_from_its_middle_ang": ["Ta 2.17 1.72 -0.24", "Ta 0.76 0.27 1.46", "Ta 2.24 -1.20 -0.30", "Ta -0.81 1.65 -0.23", "Ta -0.67 -1.22 -0.26", "Ta -3.69 -1.23 -0.44"], "nearest_slab_atoms_ang": ["Ru -4.80 -2.15 -2.29", "Ru -3.35 0.38 -2.15", "Ru -0.68 0.29 -2.30", "Ru 2.09 0.29 -2.27", "Ru 0.71 -2.11 -2.14", "Ru 3.44 -2.13 -2.30", "Ru 0.68 2.60 -2.06", "Ru -2.06 -2.14 -2.18", "Ru 3.43 2.64 -2.29", "Ru -2.04 2.64 -2.29", "Ru -6.05 0.27 -2.22"]}}, "lone_adatom": {"binding_against_the_free_atom_eV": {"r²SCAN+rVV10": 8.05, "RPBE": 7.21, "PBEsol": 8.62}, "in_r²SCAN+rVV10": {"each_atom's_nearest_in_the_slab_ang": ["Ru 2.38, Ru 2.38, Ru 2.39"], "heights_over_the_clean_slab's_highest_atom_but_H_ang": [1.79], "largest_move_of_a_slab_atom_but_H_ang": 0.13, "bader_charge_e": 0.88, "atoms'_Hirshfeld_moments_muB": [0.0], "moment_of_the_cell_muB": 0.0, "work_function_eV": 4.35}}, "free_atom's_unpaired_electrons": {"r²SCAN+rVV10": 3.0, "RPBE": 3.0, "PBEsol": 3.0}, "bulk_metal_cohesive_energy_eV": {"r²SCAN+rVV10": 8.31, "RPBE": 7.48, "PBEsol": 8.93}, "clean_slab_in_r²SCAN+rVV10": {"work_function_eV": 5.15}, "other_runs": "Those of the lone adatom, the clean slab and the other references are in this pair's record of two atoms, and each smaller cluster's in its own.", "notes_on_the_results": {"doubts": ["With 6 Ta a learned potential gave a lower structure that came too near its periodic image, such as an endless chain, so a larger cell may hold a lower and longer shape.", "The program questioned the state or energy of the heaped cluster of 5 in r²SCAN+rVV10 (unconfirmed_state)."]}, "run_times": ["search for a cluster's structures on the learned potential PET-MAD-S v1.6.0 (70 atoms): 695 s on 8 vCPUs (AMD EPYC).", "search for a cluster's structures on the learned potential PET-OMat-S v1.0.0 (70 atoms): 409 s on 8 vCPUs (AMD EPYC).", "r²SCAN+rVV10 points of a first look at a cluster (first steps chosen on PET-MAD-S v1.6.0, corrected to them), in the DFT code, 5 runs (70 atoms): 91 to 182 s each on 8 vCPUs (AMD EPYC, Intel Xeon).", "r²SCAN+rVV10 points of a first look at a cluster (first steps chosen on PET-OMat-S v1.0.0, corrected to them), in the DFT code, 7 runs (70 atoms): 119 to 203 s each on 8 vCPUs (AMD EPYC, Intel Xeon).", "r²SCAN+rVV10 points that relax a cluster (first steps chosen on PET-MAD-S v1.6.0, corrected to them), in the DFT code, 3 runs (70 atoms): 122 to 271 s each on 8 vCPUs (Intel Xeon).", "r²SCAN+rVV10 points that relax a cluster (first steps chosen on PET-OMat-S v1.0.0, corrected to them), in the DFT code, 4 runs (70 atoms): 191 to 436 s each on 8 vCPUs (AMD EPYC, Intel Xeon).", "r²SCAN+rVV10 points that relax a cluster, with the search for lower states (first steps chosen on PET-MAD-S v1.6.0, corrected to them), in the DFT code (70 atoms): 1,458 s on 16 vCPUs (AMD EPYC).", "r²SCAN+rVV10 points that relax a cluster, with the search for lower states (first steps chosen on PET-OMat-S v1.0.0, corrected to them), in the DFT code, 2 runs (70 atoms): 1,893 to 6,023 s each on 16 vCPUs (AMD EPYC, Intel Xeon).", "RPBE points that relax a cluster, with the search for lower states (first steps chosen on PET-MAD-S v1.6.0, corrected to them), in the DFT code (70 atoms): 1,011 s on 16 vCPUs (AMD EPYC).", "PBEsol points that relax a cluster, with the search for lower states (first steps chosen on PET-MAD-S v1.6.0, corrected to them), in the DFT code (70 atoms): 775 s on 16 vCPUs (AMD EPYC).", "r²SCAN+rVV10 single points of a cluster lifted off its slab, with the search for lower states, in the DFT code, 2 runs (6 atoms): 1,007 to 1,953 s each on 8 vCPUs (AMD EPYC, Intel Xeon).", "RPBE points that relax a cluster, with the search for lower states (first steps chosen on PET-OMat-S v1.0.0, corrected to them), in the DFT code (70 atoms): 849 s on 16 vCPUs (AMD EPYC).", "PBEsol points that relax a cluster, with the search for lower states (first steps chosen on PET-OMat-S v1.0.0, corrected to them), in the DFT code (70 atoms): 796 s on 16 vCPUs (AMD EPYC)."]}